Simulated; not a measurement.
{"series": "Adsorption of CoCp(CO)2 on metals with adsorbed O", "what_changes": "the metal, with its usual cover of O", "about": "These values are gathered from the members' own records, and the series may have further members that aren't given here. A pair of members is compared in the methods that have both. The methods disagree on it if two put it in opposite orders, each by more than any stated margin, and it's otherwise too close to tell if one is within that margin. Signs are counted likewise. A percentage is null where the mean size is within the margin. Agreement between methods doesn't show that they're right.", "quantities": [{"quantity": "adsorption energy, in eV", "methods_and_checks": ["Plane-wave PAW DFT, with one adsorbate in a periodic slab's cell. A learned potential proposed the poses, r²SCAN+rVV10 relaxed the best, and the other functionals took its lowest structure, which they relaxed again on metals and left as it was elsewhere, so another form may be lower in them. Each value is for the lowest structure found in which the adsorbate stays whole, counted from the clean slab and the free adsorbate, and is negative for binding. A member that reacted in every start, or in effect in its lowest structure, is missing. Reactions weren't searched for and no barrier was calculated, so a member with no remark on a lower product may be only metastable too. Members can also differ in their cell, as each one's coverage shows, and unlike surfaces in their slab's thickness and in how fully they're ended."], "members": [{"member": "Mo(110), with half a layer of O in threefold hollows (2×1)", "note": "0.9 per nm²; C bonded to the surface's Mo at 2.17 Å; its class is unchecked against measurements", "r²SCAN+rVV10": -1.93, "rev-vdW-DF2": -1.61, "vdW-DF2": -0.25}, {"member": "Ru(0001), with a quarter layer of O in hcp hollows (2×2)", "note": "1.0 per nm²; Co bonded to the surface's Ru at 2.60 Å; its class is unchecked against measurements", "r²SCAN+rVV10": -3.42, "rev-vdW-DF2": -3.0, "vdW-DF2": -1.15}, {"member": "W(110), with half a layer of O in threefold hollows (2×1)", "note": "0.9 per nm²; C bonded to the surface's W at 2.20 Å; the search also met a lower product of a reaction, at -2.16 eV in r²SCAN+rVV10; its class is unchecked against measurements", "r²SCAN+rVV10": -2.05, "rev-vdW-DF2": -1.69, "vdW-DF2": -0.22}, {"member": "Ir(111), with a quarter layer of O in fcc hollows (2×2)", "note": "1.0 per nm²; C bonded to the surface's Ir at 1.95 Å, with 2 Ir–O bonds of the slab opened; the search also met a lower product of a reaction, at -3.46 eV in r²SCAN+rVV10; its class is unchecked against measurements", "r²SCAN+rVV10": -2.57, "rev-vdW-DF2": -2.17, "vdW-DF2": -0.87}], "agreement": {"margin": 0.05, "all methods": {"on_each_member's_sign": {"agree": 4, "disagree": 0}, "on_each_pair's_order": {"agree": 5, "disagree": 0, "too_close_to_tell": 1}}, "rev-vdW-DF2 against r²SCAN+rVV10": {"on_each_member's_sign": {"agree": 4, "disagree": 0}, "on_each_pair's_order": {"agree": 6, "disagree": 0}, "mean_difference": 0.375, "mean_absolute_difference_as_percent_of_the_mean_size": 15.0, "mean_absolute_difference_in_changes_between_members_as_percent_of_their_mean_size": 6.8}, "vdW-DF2 against r²SCAN+rVV10": {"on_each_member's_sign": {"agree": 4, "disagree": 0}, "on_each_pair's_order": {"agree": 5, "disagree": 0, "too_close_to_tell": 1}, "mean_difference": 1.87, "mean_absolute_difference_as_percent_of_the_mean_size": 75.0, "mean_absolute_difference_in_changes_between_members_as_percent_of_their_mean_size": 38.1}}}]}